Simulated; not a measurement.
{"formula": "NbPd6Cu", "space_group": "P4/mmm", "property": "plasma frequency and Fermi velocity", "method": {"name": "r²SCAN", "program": "The DFT code and BoltzTraP2 26.3.1", "known_error": "In our tests on 28 metals, its plasma frequencies missed the measured ones by 13% in the median and were mostly too high, most of all in the magnets Fe and FeSn, at 1.7 and 2.6 times the measured."}, "notes": ["BoltzTraP2 interpolated the bands from 1080 irreducible k-points. The sums over the Fermi surface are at 300 K, without spin–orbit coupling. The plasma frequency is Drude's, unscreened. All electrons are taken to have one mean free path λ, which isn't calculated. Correlations that make electrons heavier are left out."], "structure": {"cell": {"a": 5.539, "c": 3.845}, "sites": [["Nb", "1a", 0, 0, 0], ["Pd", "2f", 0, 0.5, 0], ["Pd", "4k", 0.2492, 0.2492, 0.5], ["Cu", "1c", 0.5, 0.5, 0]], "relaxed_in": "r²SCAN", "starting_structure": "a guess, made by putting other elements into another crystal's structure, and relaxing or resizing it with learned potentials"}, "values": {"plasma_frequency_eV": 3.91, "rms_fermi_velocity_1e5_m_per_s": 3.55, "resistivity_times_mean_free_path_1e-16_ohm_m2": 13.1, "lowest_plasma_frequency_eV": 3.84, "highest_plasma_frequency_eV": 4.05, "resistivity_times_mean_free_path_along_best_axis_1e-16_ohm_m2": 11.0, "resistivity_times_mean_free_path_along_worst_axis_1e-16_ohm_m2": 14.5}, "ground_state": {"method": "r²SCAN", "program": "dft", "energy_above_hull_meV_per_atom": 0, "magnetic_order": "none"}, "notes_on_the_results": {"notes": ["The plasma frequency is 3.84 eV in the ab plane and 4.05 along c, with a root mean square of 3.91. On their own k-mesh, these sums have 0.68 states per eV and atom at the Fermi level.", "The resistivity times λ is 14.5 × 10⁻¹⁶ Ω m² in the ab plane and 11.0 along c, with a harmonic mean of 13.1."]}, "run_times": {"this_property": ["r²SCAN single point with band energies, 2 runs (8 atoms, 350 k-points): 28 s (bands at 70 k-points) and 43 s (bands at 180 k-points) on 4 vCPUs (Intel Xeon).", "r²SCAN single point with band energies, 6 runs (8 atoms, 350 k-points): from 8 s to 23 s (both of those: bands at 320 k-points) on 16 vCPUs, summing to 92 s.", "BoltzTraP2, band interpolation and Boltzmann transport, 4 runs (8 atoms, 8 bands): from 3 s (70 irreducible k-points) to 14 s (1,080 irreducible k-points) on 4 vCPUs (AMD EPYC), summing to 27 s.", "Together these used 31 vCPU-minutes."]}}